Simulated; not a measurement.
{"property": "nucleation of a metal on a surface: a small cluster, flat against heaped", "metal": "W", "atoms": 6, "substrate": "monolayer h-BN", "series": ["W clusters on monolayer h-BN, by the number of atoms", "Clusters of 6 atoms on monolayer h-BN, by the metal", "Clusters of 6 W atoms, by the substrate"], "slab": "It's one free-standing layer. Its cell has 50 atoms.", "method": "Plane-wave PAW DFT in our DFT code, with a dipole correction, a 2×2 k-mesh and 0.03 eV of Gaussian smearing, from which the energies are extrapolated to none. r²SCAN+rVV10 (cutoff 510 eV) chose the structures. PBEsol (510 eV) and rev-vdW-DF2 (510 eV) relaxed those again wherever they give a value, with no wider search. Each of these has its own lattice constant. HSE06+D3(BJ) (510 eV) gives single points on r²SCAN+rVV10's structures. In our DFT code each final energy had a search for lower electronic states with collinear spins, which doesn't try every magnetic order. There is no spin–orbit, zero-point or thermal term, and no vibrations were calculated. The free atom is in each method's lowest state, which needn't be the real atom's.", "search": "The learned potentials PET-MAD-S v1.6.0 and PET-OMat-S v1.0.0 (with D3) and a third one relaxed 490 random, grown and altered starts, and any that split or came within 4.3 Å of its periodic image was dropped. r²SCAN+rVV10 at 450 eV on a 1×1 k-mesh shifted off Γ began to relax 24 of their low structures, and went on with 8, of which 3 had the full settings. A potential also chose some of the relaxations' steps, but every structure here ends on DFT's own forces (at most 0.06 eV/Å, or 0.08 in the other relaxed methods). rev-vdW-DF2's values for the heaped cluster of 6 are from another structure, which another search had chosen, and which is 0.10 eV lower in that method. The heaped cluster was relaxed from a structure that another search had found.", "definitions": "A cluster is heaped if an atom sits on top of others, or stands over 1.2 Å above one and clearly further from the slab, so an upright one counts. Any other is called flat, and can be tilted, puckered or even three-dimensional. Either may be a saddle. One under which a bond of the slab has parted counts apart, as reacted. Reactions, alloying and defects weren't searched for. But for their difference, the energies are of the lower of flat and heaped, and a positive binding is a gain.", "known_errors": "This method missed our own marks against measurements. In r²SCAN+rVV10, dimers' binding on metals had a median error of 47% (0.09 eV; always guessing the measured median gives 34%), too strong in 6 of 14, with the right sign in 10 of 11 changes over 0.1 eV. Lone atoms' binding, nearly all on metals, had a median error of 26% (0.53 eV; always guessing the measured median gives 15%), too strong in 21 of 26, with the right sign in 48 of 62 changes over 0.1 eV. Whether the flat cluster of six is the lower gave the observed wetting in 50 of 59 pairs, and wrongly said 'wets' in 9 and 'does not wet' in 0, while guessing that metals alone are wetted gets 50. No nitride, silica or passivated face was among these. A search of twice the effort from another seed, on 25 random pairs of this sort, ended over 0.1 eV lower for 8 of 129 structures and as much higher for 1 (by at most 1.2 eV, or 11% of that one's binding against free atoms). It found 6 forms that the first hadn't, and missed 3. With a denser mesh (and a metal one layer thicker) or a wider sheet, the binding per atom of 12 clusters of four against free atoms moved by at most 0.09 eV (2%). Heaped less flat moved by at most 0.11 eV (10% of its mean size), but for one case whose new search missed the lowest heap, by 2.0 eV.", "doubts": ["Some of these results are doubtful; see the notes after them."], "energies_eV": {"heaped less flat, for the whole cluster (positive if flat is lower)": {"r²SCAN+rVV10": -3.41, "PBEsol": -3.35, "rev-vdW-DF2": -3.43, "HSE06+D3(BJ)": -3.09}, "binding per atom, against lone adatoms": {"r²SCAN+rVV10": 4.22, "PBEsol": 5.19, "rev-vdW-DF2": 4.88, "HSE06+D3(BJ)": 3.9}, "binding of the last atom, against a lone adatom": {"r²SCAN+rVV10": 6.0, "PBEsol": 7.01, "rev-vdW-DF2": 6.4}, "energy per atom over the bulk metal": {"r²SCAN+rVV10": 3.8, "PBEsol": 3.63, "rev-vdW-DF2": 3.5}, "binding per atom, against free atoms": {"r²SCAN+rVV10": 4.56, "PBEsol": 5.51, "rev-vdW-DF2": 5.23, "HSE06+D3(BJ)": 4.34}, "binding against two clusters, of 4 and 2 atoms": {"r²SCAN+rVV10": 8.05, "PBEsol": 8.43, "rev-vdW-DF2": 7.76, "HSE06+D3(BJ)": 7.66}, "binding against two clusters, of 3 and 3 atoms": {"r²SCAN+rVV10": 7.57, "PBEsol": 7.57, "rev-vdW-DF2": 7.65}}, "agreement_on_the_sign": {"heaped less flat, for the whole cluster (positive if flat is lower)": "all 4 methods agree", "binding per atom, against lone adatoms": "all 4 methods agree"}, "structures_in_r²SCAN+rVV10": {"surface_cell_ang": [[12.5, 0.0], [6.25, 10.82]], "flat": {"shape": "planar", "raised_atoms": 0, "distances_between_neighbours_ang": [2.27, 2.32, 2.38, 2.42, 2.47, 2.48, 2.69, 2.74, 2.79], "each_atom's_nearest_in_the_slab_ang": ["N 2.18, B 2.48", "N 2.23, B 2.44", "N 2.24, B 2.53, B 2.56", "N 2.26, B 2.51, B 2.57", "N 2.29, B 2.56, B 2.60", "N 2.42, B 2.44"], "heights_over_the_clean_slab's_highest_atom_but_H_ang": [2.54, 2.55, 2.5, 2.51, 2.45, 2.59], "largest_move_of_a_slab_atom_but_H_ang": 0.53, "bader_charge_e": 1.19, "atoms'_Hirshfeld_moments_muB": [0.0, 1.1, 1.3, -0.9, -0.7, 0.9], "moment_of_the_cell_muB": 2.0, "highest_filled_and_lowest_empty_level_on_the_mesh_from_the_vacuum_eV": [-4.71, -3.93], "binding_within_the_cluster_lifted_off_and_frozen_eV": 20.85, "binding_of_that_frozen_cluster_to_the_slab_eV": 3.08, "distance_to_its_periodic_image_ang": 7.3, "atoms_from_its_middle_ang": ["W -0.31 -0.54 0.01", "W 1.01 1.56 0.03", "W -1.67 1.84 -0.02", "W -2.75 -0.16 -0.01", "W 2.47 -0.36 -0.07", "W 1.26 -2.34 0.07"], "nearest_slab_atoms_ang": ["N -0.26 -0.39 -2.16", "N 1.01 1.82 -2.19", "N -1.53 1.83 -2.26", "N -2.80 -0.38 -2.26", "N 2.28 -0.38 -2.35", "N 1.01 -2.59 -2.32", "B -0.27 1.09 -1.99", "B 1.02 -1.13 -2.05", "B -1.54 -1.13 -2.06", "B -2.82 1.10 -2.18", "B 2.28 1.09 -2.22", "B 3.51 -1.11 -2.59", "B -1.52 3.26 -2.51", "B -4.03 -1.10 -2.50", "B 2.26 -3.28 -2.57", "B 1.00 3.26 -2.44", "B -0.28 -3.28 -2.44", "N -1.52 -2.57 -2.38"]}, "heaped": {"shape": "three-dimensional", "raised_atoms": 3, "distances_between_neighbours_ang": [2.46, 2.46, 2.47, 2.49, 2.49, 2.49, 2.49, 2.49, 2.49, 2.58, 2.59, 2.59], "each_atom's_nearest_in_the_slab_ang": ["B 4.13", "N 2.27, B 2.57, B 2.58", "B 4.12", "N 2.27, B 2.57, B 2.57", "N 2.27, B 2.57, B 2.58", "B 4.11"], "heights_over_the_clean_slab's_highest_atom_but_H_ang": [4.48, 2.45, 4.45, 2.42, 2.45, 4.45], "largest_move_of_a_slab_atom_but_H_ang": 0.36, "bader_charge_e": 0.8, "atoms'_Hirshfeld_moments_muB": [0.2, 0.4, 0.2, 0.4, 0.4, 0.2], "moment_of_the_cell_muB": 2.0, "highest_filled_and_lowest_empty_level_on_the_mesh_from_the_vacuum_eV": [-3.48, -2.81], "binding_within_the_cluster_lifted_off_and_frozen_eV": 24.67, "binding_of_that_frozen_cluster_to_the_slab_eV": 2.66, "distance_to_its_periodic_image_ang": 9.9, "atoms_from_its_middle_ang": ["W 1.22 0.70 1.03", "W 0.02 1.50 -1.00", "W -0.01 -1.43 1.00", "W -1.28 -0.74 -1.03", "W 1.31 -0.74 -1.00", "W -1.25 0.71 1.00"], "nearest_slab_atoms_ang": ["N -1.23 -0.71 -3.30", "N 1.31 -0.71 -3.27", "N 0.04 1.49 -3.28", "B 0.04 -1.46 -3.11", "B -1.24 0.76 -3.11", "B 1.32 0.76 -3.10", "B -2.47 -1.43 -3.45", "B 0.04 2.93 -3.42", "B 2.56 -1.43 -3.42"]}}, "states_in_HSE06+D3(BJ)": {"flat": {"moment_of_the_cell_muB": 2.0, "highest_filled_and_lowest_empty_level_on_the_mesh_from_the_vacuum_eV": [-4.8, -3.69]}, "heaped": {"moment_of_the_cell_muB": 2.0, "highest_filled_and_lowest_empty_level_on_the_mesh_from_the_vacuum_eV": [-3.61, -2.54]}, "clean slab": {"band_edges_from_the_vacuum_on_a_3x3_mesh_through_Gamma_eV": [-6.57, -0.9]}, "D3's_part_of_heaped_less_flat_which_can_jump_with_coordination_eV": 0.76}, "lone_adatom": {"binding_against_the_free_atom_eV": {"r²SCAN+rVV10": 0.34, "PBEsol": 0.32, "rev-vdW-DF2": 0.35, "HSE06+D3(BJ)": 0.44}, "in_r²SCAN+rVV10": {"each_atom's_nearest_in_the_slab_ang": ["N 2.71, B 3.06, B 3.07, B 3.07"], "heights_over_the_clean_slab's_highest_atom_but_H_ang": [2.71], "largest_move_of_a_slab_atom_but_H_ang": 0.01, "bader_charge_e": 0.08, "atoms'_Hirshfeld_moments_muB": [5.5], "moment_of_the_cell_muB": 6.0, "highest_filled_and_lowest_empty_level_on_the_mesh_from_the_vacuum_eV": [-3.95, -2.05]}}, "free_atom's_unpaired_electrons": {"r²SCAN+rVV10": 6.0, "PBEsol": 6.0, "rev-vdW-DF2": 6.0, "HSE06+D3(BJ)": 6.0, "r²SCAN+rVV10 in VASP": 6.0}, "bulk_metal_cohesive_energy_eV": {"r²SCAN+rVV10": 8.35, "PBEsol": 9.14, "rev-vdW-DF2": 8.73}, "clean_slab_in_r²SCAN+rVV10": {"band_edges_from_the_vacuum_on_a_3x3_mesh_through_Gamma_eV": [-6.04, -0.84]}, "other_runs": "Those of the lone adatom, the clean slab and the other references are in this pair's record of two atoms, and each smaller cluster's in its own.", "notes_on_the_results": {"doubts": ["The program questioned the state or energy of the heaped cluster in r²SCAN+rVV10 (unconfirmed_state)."]}, "run_times": ["relaxations with a learned potential, and not DFT, 5 runs (56 atoms): 1 to 27 s each on one shared H100.", "search for a cluster's structures on the learned potential PET-MAD-S v1.6.0 (56 atoms): 477 s on 8 vCPUs (AMD EPYC).", "search for a cluster's structures on the learned potential PET-OMat-S v1.0.0 (56 atoms): 358 s on 8 vCPUs (Intel Xeon).", "r²SCAN+rVV10 points of a first look at a cluster, in our DFT code, 13 runs (56 atoms): 73 to 260 s each on 8 vCPUs (AMD EPYC).", "r²SCAN+rVV10 points of a first look at a cluster (first steps chosen on PET-MAD-S v1.6.0, corrected to them), in our DFT code, 8 runs (56 atoms): 92 to 176 s each on 8 vCPUs (AMD EPYC).", "r²SCAN+rVV10 points of a first look at a cluster (first steps chosen on PET-OMat-S v1.0.0, corrected to them), in our DFT code, 3 runs (56 atoms): 106 to 138 s each on 8 vCPUs (AMD EPYC).", "r²SCAN+rVV10 points that relax a cluster (first steps chosen on PET-MAD-S v1.6.0, corrected to them), in our DFT code, 4 runs (56 atoms): 55 to 230 s each on 8 vCPUs (AMD EPYC).", "r²SCAN+rVV10 points that relax a cluster, in our DFT code, 3 runs (56 atoms): 25 to 82 s each on 8 vCPUs (AMD EPYC).", "r²SCAN+rVV10 points that relax a cluster (first steps chosen on PET-OMat-S v1.0.0, corrected to them), in our DFT code (56 atoms): 67 s on 8 vCPUs (AMD EPYC).", "r²SCAN+rVV10 points that relax a cluster, with the search for lower states (first steps chosen on PET-MAD-S v1.6.0, corrected to them), in our DFT code, 2 runs (56 atoms): 156 to 189 s each on 16 vCPUs (AMD EPYC).", "r²SCAN+rVV10 points that relax a cluster, with the search for lower states, in our DFT code (56 atoms): 139 s on 16 vCPUs (AMD EPYC).", "PBEsol points that relax a cluster, with the search for lower states (first steps chosen on PET-MAD-S v1.6.0, corrected to them), in our DFT code, 2 runs (56 atoms): 143 to 199 s each on 16 vCPUs (AMD EPYC).", "rev-vdW-DF2 points that relax a cluster, with the search for lower states (first steps chosen on PET-MAD-S v1.6.0, corrected to them), in our DFT code, 2 runs (56 atoms): 168 to 263 s each on 16 vCPUs (AMD EPYC).", "HSE06+D3(BJ) single point of a cluster on its slab, with the search for lower states, in our DFT code, 2 runs (56 atoms): 33 to 45 s each on one H200.", "r²SCAN+rVV10 single points of a cluster lifted off its slab, with the search for lower states, in our DFT code, 2 runs (6 atoms): 156 to 161 s each on 8 vCPUs (AMD EPYC).", "r²SCAN+rVV10 points that relax a cluster, with the search for lower states, in our DFT code (56 atoms): 38 s on one H100.", "PBEsol points that relax a cluster, with the search for lower states, in our DFT code (56 atoms): 47 s on one H100.", "rev-vdW-DF2 points that relax a cluster, with the search for lower states, in our DFT code (56 atoms): 24 s on one H100.", "HSE06+D3(BJ) single point of a cluster on its slab, with the search for lower states, in our DFT code (56 atoms): 63 s on one H100.", "r²SCAN+rVV10 single points of a cluster lifted off its slab, with the search for lower states, in our DFT code (6 atoms): 23 s on one H100."]}